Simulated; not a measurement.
{"formula": "Mg2B25", "space_group": "P-4n2", "property": "dielectric response", "method": {"name": "PBEsol perturbation theory, at 0 K", "program": "dft", "known_error": "In our tests of PBEsol on magnetic insulators, nearly all with a U, the electronic permittivity was typically 17% above the measured one (17 crystals, whose mean errors ran from 5 to 40%), and the static one typically 15% off, mostly too high, and at worst by about 43% (19, many measured at room temperature)."}, "notes": ["HSE06, or a U, can also open a gap in a crystal that is really a metal, and an insulator's response then doesn't apply to it."], "caution": "Some of these results are doubtful; see the notes after them.", "values": {"static_permittivity": null, "electronic_permittivity": null, "ionic_permittivity": null, "refractive_index": null, "principal_refractive_indices": null, "birefringence": null, "reflectance_below_the_gap": null, "electronic_polarisability_Å3_per_formula_unit": null, "static_permittivity_tensor": null, "electronic_permittivity_tensor": null, "born_charges_e": null, "infrared_active_frequencies_cm-1": null, "permittivity_that_each_adds": null, "other_optical_frequencies_cm-1": null, "highest_polar_longitudinal_frequency_cm-1": null}, "structure": {"cell": {"a": 9.063, "c": 5.051}, "sites": [["Mg", "2a", 0, 0, 0], ["Mg", "2c", 0, 0.5, 0.25], ["B", "2b", 0, 0, 0.5], ["B", "8i", 0.0773, 0.2407, 0.9149], ["B", "8i", 0.0807, 0.3264, 0.5983], ["B", "8i", 0.0921, 0.7694, 0.0878], ["B", "8i", 0.0997, 0.6921, 0.4154], ["B", "8i", 0.1211, 0.1343, 0.619], ["B", "8i", 0.2371, 0.2527, 0.4156]], "relaxed_in": "r²SCAN", "starting_structure": "a guess, made by putting other elements into another crystal's structure, and relaxing or resizing it with learned potentials"}, "ground_state": {"method": "r²SCAN", "program": "dft", "energy_above_hull_meV_per_atom": 0, "magnetic_order": "ferromagnetic", "kind_of_order_is_decided_in_this_method": false}, "notes_on_the_results": {"notes": ["No permittivity is given. In r²SCAN the gap is under 0.3 eV, so the crystal was relaxed again in PBEsol. These results are for that crystal, and the structure that is given is the one from which it began. The new cell is 0.9% smaller. In PBEsol the crystal has no gap, so it screens a steady field completely.", "The crystal has no gap in r²SCAN, and a separate run found one of 0.31 eV in HSE06.", "The remaining notes are on the crystal's structure and ground state.", "The magnetic order is undecided, since a rougher run with opposed spins, which are slight within the atomic spheres, ended near or below parallel spins and wasn't followed up. DFT often gives a metal weak moments that the real one lacks, so this one's may not be real."]}, "run_times": {"this_property": ["PBEsol single point (54 atoms, 24 k-points, spin-polarised): 38 s on 4 vCPUs (Intel Xeon).", "PBEsol single point, 3 runs (54 atoms, 250 k-points): from 16 s to 34 s (spin-polarised) on 16 vCPUs (AMD EPYC), summing to 73 s.", "PBEsol relaxation (54 atoms, 90 k-points, 6 steps): 15 s on 16 vCPUs (AMD EPYC).", "PBEsol single point with band energies (54 atoms, 108 k-points, bands at 77 k-points): 24 s on 16 vCPUs (AMD EPYC).", "Together these used 32 vCPU-minutes."]}}